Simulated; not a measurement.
{"series": "Paramagnetic defects on a site of La in hexagonal La₂O₃, at the charge +2", "what_changes": "what is there (a small v is a vacancy)", "about": "These values are gathered from the members' own records, and the series may have further members that aren't given here. A pair of members is compared in the methods that have both. The methods disagree on it if two put it in opposite orders, each by more than any stated margin, and it's otherwise too close to tell if one is within that margin. Signs are counted likewise. A percentage is null where the mean size is within the margin. Agreement between methods doesn't show that they're right.", "quantities": [{"quantity": "the principal hyperfine coupling of ¹³⁹La, for the shell and along the axis where it's largest in HSE06, in MHz", "methods_and_checks": ["These are calculated by DFT in VASP, in HSE06, a dielectric-dependent PBE0, r²SCAN and PBEsol, all at HSE06's static structure, with no spin–orbit coupling. Even in the hybrids, a small isotropic part can be off by tens of per cent or more for that reason, as each record's tests on radicals show. Each cell has one k-point. For the same spin density a coupling goes as 1/S. Against measured couplings, HSE06's median error in size was 7% for nuclei other than transition-metal guests' own, which passed our check, and 39% for those, which missed it: d³ and d⁵ ions were too small, and the d⁷ and d⁸ ions of Co, Ni and Cu too large."], "members": [{"member": "Co_La, S = 3", "note": "another state is close; perhaps not the lowest state", "HSE06": 9.56, "DD-PBE0": 9.11, "r²SCAN": 11.0, "PBEsol": 5.35}, {"member": "Cr_La, S = 1/2", "HSE06": 53.3, "DD-PBE0": 54.2, "PBEsol": 66.5}, {"member": "Cu_La, S = 1", "note": "perhaps not the lowest state", "HSE06": 28.0, "DD-PBE0": 26.5, "r²SCAN": 33.3, "PBEsol": 14.3}, {"member": "Fe_La, S = 7/2", "HSE06": 8.72, "DD-PBE0": 8.42, "r²SCAN": 9.92, "PBEsol": 5.5}, {"member": "Mn_La, S = 1", "HSE06": 23.9, "DD-PBE0": 24.4, "r²SCAN": 26.3, "PBEsol": 29.2}, {"member": "Ni_La, S = 5/2", "note": "another state is close; the PAW file's error in its metal's a is large; perhaps not the lowest state", "HSE06": 13.0, "DD-PBE0": 12.6, "r²SCAN": 13.7, "PBEsol": 6.9}, {"member": "Ti_La, S = 1/2", "HSE06": 52.3, "DD-PBE0": 49.4, "r²SCAN": 59.9, "PBEsol": 27.7}, {"member": "Zn_La, S = 3/2", "note": "another state is close; perhaps not the lowest state", "HSE06": 15.5, "DD-PBE0": 14.6, "r²SCAN": 18.6, "PBEsol": 7.5}], "agreement": {"margin": 1.0, "all methods": {"on_each_member's_sign": {"agree": 8, "disagree": 0}, "on_each_pair's_order": {"agree": 23, "disagree": 2, "too_close_to_tell": 3}}, "DD-PBE0 against HSE06": {"on_each_member's_sign": {"agree": 8, "disagree": 0}, "on_each_pair's_order": {"agree": 26, "disagree": 0, "too_close_to_tell": 2}, "mean_difference": -0.631, "mean_absolute_difference_as_percent_of_the_mean_size": 3.8, "mean_absolute_difference_in_changes_between_members_as_percent_of_their_mean_size": 6.6}, "PBEsol against HSE06": {"on_each_member's_sign": {"agree": 8, "disagree": 0}, "on_each_pair's_order": {"agree": 23, "disagree": 2, "too_close_to_tell": 3}, "mean_difference": -5.17, "mean_absolute_difference_as_percent_of_the_mean_size": 38.3, "mean_absolute_difference_in_changes_between_members_as_percent_of_their_mean_size": 64.9}, "r²SCAN against HSE06": {"on_each_member's_sign": {"agree": 7, "disagree": 0}, "on_each_pair's_order": {"agree": 20, "disagree": 0, "too_close_to_tell": 1}, "mean_difference": 3.11, "mean_absolute_difference_as_percent_of_the_mean_size": 14.4, "mean_absolute_difference_in_changes_between_members_as_percent_of_their_mean_size": 17.1}}}, {"quantity": "the principal hyperfine coupling of ¹⁷O, for the shell and along the axis where it's largest in HSE06, in MHz", "methods_and_checks": ["These are calculated by DFT in VASP, in HSE06, a dielectric-dependent PBE0, r²SCAN and PBEsol, all at HSE06's static structure, with no spin–orbit coupling. Even in the hybrids, a small isotropic part can be off by tens of per cent or more for that reason, as each record's tests on radicals show. Each cell has one k-point. For the same spin density a coupling goes as 1/S. Against measured couplings, HSE06's median error in size was 7% for nuclei other than transition-metal guests' own, which passed our check, and 39% for those, which missed it: d³ and d⁵ ions were too small, and the d⁷ and d⁸ ions of Co, Ni and Cu too large."], "members": [{"member": "Co_La, S = 3", "note": "another state is close; perhaps not the lowest state", "HSE06": -49.1, "DD-PBE0": -48.6, "r²SCAN": -54.4, "PBEsol": -31.5}, {"member": "Cr_La, S = 1/2", "HSE06": -38.0, "DD-PBE0": -37.6, "PBEsol": -32.2}, {"member": "Cu_La, S = 1", "note": "perhaps not the lowest state", "HSE06": -147.0, "DD-PBE0": -146.0, "r²SCAN": -158.0, "PBEsol": -89.8}, {"member": "Fe_La, S = 7/2", "HSE06": -41.1, "DD-PBE0": -40.5, "r²SCAN": -44.7, "PBEsol": -28.7}, {"member": "Mn_La, S = 1", "HSE06": -23.7, "DD-PBE0": -23.3, "r²SCAN": -24.4, "PBEsol": -19.1}, {"member": "Ni_La, S = 5/2", "note": "another state is close; the PAW file's error in its metal's a is large; perhaps not the lowest state", "HSE06": -57.4, "DD-PBE0": -56.4, "r²SCAN": -58.6, "PBEsol": -33.2}, {"member": "Ti_La, S = 1/2", "HSE06": -292.0, "DD-PBE0": -289.0, "r²SCAN": -321.0, "PBEsol": -186.0}, {"member": "Zn_La, S = 3/2", "note": "another state is close; perhaps not the lowest state", "HSE06": -96.9, "DD-PBE0": -95.7, "r²SCAN": -104.0, "PBEsol": -59.8}], "agreement": {"margin": 1.0, "all methods": {"on_each_member's_sign": {"agree": 8, "disagree": 0}, "on_each_pair's_order": {"agree": 25, "disagree": 1, "too_close_to_tell": 2}}, "DD-PBE0 against HSE06": {"on_each_member's_sign": {"agree": 8, "disagree": 0}, "on_each_pair's_order": {"agree": 28, "disagree": 0}, "mean_difference": 1.01, "mean_absolute_difference_as_percent_of_the_mean_size": 1.1, "mean_absolute_difference_in_changes_between_members_as_percent_of_their_mean_size": 0.9}, "PBEsol against HSE06": {"on_each_member's_sign": {"agree": 8, "disagree": 0}, "on_each_pair's_order": {"agree": 25, "disagree": 1, "too_close_to_tell": 2}, "mean_difference": 33.1, "mean_absolute_difference_as_percent_of_the_mean_size": 35.5, "mean_absolute_difference_in_changes_between_members_as_percent_of_their_mean_size": 40.3}, "r²SCAN against HSE06": {"on_each_member's_sign": {"agree": 7, "disagree": 0}, "on_each_pair's_order": {"agree": 21, "disagree": 0}, "mean_difference": -8.27, "mean_absolute_difference_as_percent_of_the_mean_size": 8.2, "mean_absolute_difference_in_changes_between_members_as_percent_of_their_mean_size": 10.1}}}]}